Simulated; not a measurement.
{"formula": "K2TeAt4", "space_group": "I4/mmm", "property": "orbital make-up of the electronic states", "method": {"name": "r²SCAN+rVV10, with Löwdin's projections of the states", "program": "our DFT code", "known_error": "In our tests on 61 crystals, our DFT code and VASP agreed within 0.05 eV on a centre and 1 point on a share nine times in ten, but another choice of orbitals often changes a share by 10 to 60% of itself, and typically moves a centre by 0.1 eV, or by 0.3 for an early metal's d and 0.7 for a metal's p."}, "notes": ["Our DFT code projects the states on free atoms' orbitals, made orthogonal by Löwdin's method, and our own script averages over energy, so counts and shares are approximate.", "A shell's centre is the mean energy of the middle 80% of its filled states, over all its element's atoms, and its marks are the means around their 10% and 90% points. Its count includes its share of the bonds, so a formally empty shell has one too.", "Energies are from the valence-band top, and states are counted down to −17 eV. A shell may have gaps between its marks, so its centre is a mean and needn't be a level. Weight in a distant band can pull a mark far out, and the centre too.", "The shares of the highest filled and the lowest empty state are means over any states that are degenerate with them. Those within 0.3 eV can differ, since a flatter band nearby can outweigh that state.", "The rest of the states lies in shells that aren't named, such as most elements' outer s, or in no orbital, as between the atoms. Most metals' empty p shells aren't projected on, so their neighbours' counts and shares take in part of that weight.", "These states are calculated without spin–orbit coupling, which would split At 6p and Te 5p.", "The remaining notes are on the crystal's structure and ground state.", "Nearly all the compounds of At from which the hull is built are copies of like elements' compounds, so a missing competing phase is likelier than usual.", "Spin–orbit coupling, left out unless a result names it, is strong in At. In our r²SCAN tests it raised four astatides' formation energies by 0.2 eV per At atom, lowered KAtF₄'s by as much, and narrowed the astatides' gaps by up to 0.9 eV.", "The gap in r²SCAN+rVV10 is typically 20 to 30% too narrow, by our tests."], "structure": {"cell": {"a": 8.42, "c": 9.02}, "sites": [["K", "4d", 0, 0.5, 0.25], ["Te", "2a", 0, 0, 0], ["At", "8h", 0.2579, 0.2579, 0]], "relaxed_in": "r²SCAN+rVV10", "starting_structure": "a guess, made by putting other elements into another crystal's structure, with its cell estimated from like compounds, by learned potentials and a fit to DFT's volumes"}, "values": {"filled_shells": {"K 3p": {"electrons_per_atom": 6.0, "centre_eV": -13.77, "lower_mark_eV": -13.9, "upper_mark_eV": -13.7}, "Te 5s": {"electrons_per_atom": 2.0, "centre_eV": -10.54, "lower_mark_eV": -11.8, "upper_mark_eV": -5.9}, "Te 5p": {"electrons_per_atom": 3.9, "centre_eV": -2.34, "lower_mark_eV": -4.6, "upper_mark_eV": -0.1}, "At 6p": {"electrons_per_atom": 5.4, "centre_eV": -1.76, "lower_mark_eV": -3.5, "upper_mark_eV": -0.7}}, "shares_within_0.3_eV_of_the_valence_band_top_percent": {"Te 5p": 62, "At 6p": 37, "the rest": 2}, "shares_within_0.3_eV_of_the_conduction_band_bottom_percent": {"Te 5p": 52, "At 6p": 40, "the rest": 9}, "shares_of_the_highest_filled_state_percent": {"Te 5p": 54, "At 6p": 45, "the rest": 1}, "shares_of_the_lowest_empty_state_percent": {"Te 5p": 53, "At 6p": 37, "the rest": 10}}, "ground_state": {"method": "r²SCAN+rVV10", "program": "our DFT code", "energy_above_hull_meV_per_atom": 44, "magnetic_order": "none"}, "notes_on_the_results": {"notes": ["The highest energy at which K 3p holds most of the states is −13.67 eV, and the next band begins 3.05 eV above that."]}, "run_times": {"this_property": ["Our DFT code, r²SCAN+rVV10 single point with density of states (7 atoms, 5×5×5 k-mesh, 10×10×10 k-mesh for the density of states): 27 s on 16 vCPUs (Intel Xeon)."]}}